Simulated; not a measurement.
{"material": "Pnma Rb₂ZnCl₄(001) on F-43m SiGe(110)", "family": "junctions of semiconductors and insulators", "design": {"substrate": "SiGe", "film": "Rb2ZnCl4", "fit": 1}, "method": "One abrupt interface between two stoichiometric slabs in vacuum, at 0 K, with the film strained to the substrate. Indices are on the axes of each space group's standard setting. Each crystal was relaxed beforehand in r²SCAN+rVV10 in VASP. The learned potential PET-MAD ranked its faces and endings, and with D3 chose the arrangement, and but for magnetic metals and some other magnets set the film's thinning and inner displacements and each slab's far face, which DFT holds as they are. r²SCAN+rVV10 in our DFT code (PAW, 480 eV, dipole correction) relaxed up to 6 Å on each side of the interface, and the same atoms of each slab alone, for up to three pairs of endings. The values are those of the pair with the highest work of separation less the cost of its two cuts, which is the potential's less what the bare slabs gain in DFT. Band edges are those of the unstrained bulk crystals in HSE06, plus any spin–orbit shift from r²SCAN in VASP, lined up by the atoms' potentials in each slab's middle, and followed to the interface along any field there.", "check_against_measurements": {"summary": "The valence offsets were compared with published measurements on 103 pairs, whatever face was measured, and the conduction offsets on 40, many of them derived from measured gaps. They were 0.91 and 0.93 eV off (root mean square). Half of the valence offsets were within 0.38 eV, but 19 missed by over 1 eV, and the worst by 3.9 eV. Sorted afterwards, those with a face that is said to be made neutral by a partly filled plane, or with a warning of a field, did no better than predicting no change, and those with a gap of over 6 eV were about 1.2 eV off. The work and the dipole are unchecked. About a fifth of the library was added after this comparison: most of its magnets, ordered alloys and semimetals, every crystal of over 24 atoms, and those with Pr, Nd or a noble gas.", "properties": {"valence offset": {"bar": "missed, with a mean error in a change of 0.92 eV, against a bar of 0.35 and 1.76 for predicting no change", "least_change_taken_as_resolved": "0.95 eV"}, "conduction offset": {"bar": "missed, with a mean error in a change of 0.70 eV, against a bar of 0.35 and 1.42 for predicting no change", "least_change_taken_as_resolved": "0.95 eV"}}}, "known_limit": "Our DFT code often warns that a k-mesh, which is shifted off Γ, lacks the crystal's symmetry. For 107 bulk crystals with that warning, the HSE06 gaps were within 0.1 eV of VASP's. Its effect on the slabs is untested.", "warnings": ["Only those faces of Rb₂ZnCl₄ that have small cells were tried, so it may have one of lower energy.", "Nothing tests how far the two crystals would react in time, or whether this interface could be grown. Other faces, endings or oxygen contents can give very different values."], "caution": "Some of these results are doubtful; see the notes after them.", "substrate": {"formula": "SiGe", "space_group": "F-43m", "lattice_lengths_A": [5.53, 5.53, 5.53], "face": "(110)", "cells_in_the_ending": 1, "outer_planes_before_relaxing": "SiGe, SiGe at 2.0 Å", "on_the_relaxed_bare_face": "each element's outermost atom lies at a depth of 0.0 Å for Ge and 0.8 Å for Si", "hse06_gap_eV": 1.01, "r2scan_rvv10_gap_without_spin_orbit_coupling_eV": 0.72, "spin_orbit_coupling_included": true, "bare_ionisation_energy_eV": 5.11, "bare_electron_affinity_eV": 4.1}, "film": {"formula": "Rb2ZnCl4", "space_group": "Pnma", "lattice_lengths_A": [9.216, 7.102, 12.592], "face": "(001)", "cells_in_the_ending": 1, "outer_planes_before_relaxing": "RbCl₂, RbZnCl₂ at 1.2 Å", "on_the_relaxed_bare_face": "each element's outermost atom lies at a depth of 0.0 Å for Cl, 0.6 Å for Rb and 1.5 Å for Zn", "note": "The lattice lengths are the unstrained crystal's, and the bare levels the strained film's.", "hse06_gap_eV": 5.96, "r2scan_rvv10_gap_without_spin_orbit_coupling_eV": 5.14, "spin_orbit_coupling_included": true, "bare_ionisation_energy_eV": 7.96, "bare_electron_affinity_eV": 1.99}, "fit": "1 cell of Rb₂ZnCl₄(001) on 3 of SiGe(110), with [010] along [1-1-2], in 64.9 Å² and 120 atoms; the film is strained by +3.9% and −4.6% in the plane and +0.6% along its normal", "values": {"valence_offset_eV": -4.2, "conduction_offset_eV": 0.76, "work_of_separation_J_per_m2": 0.33, "shortest_distance_across_A": 2.32, "interface_dipole_eV": -1.35, "alignment": "straddling (type I), with the lower conduction edge in SiGe and the higher valence edge in SiGe"}, "standard_errors": {}, "definitions": {"valence_offset_eV": "The film's valence edge less the substrate's.", "conduction_offset_eV": "The film's conduction edge less the substrate's.", "work_of_separation_J_per_m2": "The energy to part the interface into two relaxed slabs, with the film still strained.", "shortest_distance_across_A": "The shortest distance between an atom of the substrate and one of the film.", "interface_dipole_eV": "How far joining raises the film's levels against the substrate's, from where a common vacuum level puts them."}, "search": ["the learned potential PET-MAD, with D3's dispersion, relaxed 32 placings, and has a work of separation of 0.34 J/m² for this one", "SiGe ends, before relaxing and in one cell of its face, in SiGe, SiGe at 2.0 Å", "Rb₂ZnCl₄ ends, before relaxing and in one cell of its face, in RbCl₂, RbZnCl₂ at 1.2 Å", "the far face of SiGe, away from the interface, is capped with hydrogen, which the count of atoms includes"], "other_endings": [], "bonding": "shortest distance across 2.32 Å (Cl–Si, the film's atom first); contacts within 1.17 times their covalent radii and 0.7 Å of both atoms' shortest: Cl–Si 1.5 per nm² at 2.32 Å, Rb–Ge 3.1 per nm² at 3.54–3.75 Å", "structure": {"cell_A": [[3.911, 5.53, 0.0], [-7.821, 5.53, 0.0], [0.0, 0.0, 56.0]], "symbols": "Ge Si Ge Si Ge Si Ge Si Ge Si Ge Si Ge Si Ge Si Ge Si Ge Si Ge Si Ge Si H H Ge Si Ge Si Ge Si Ge Si Ge Si Ge Si Ge Si Ge Si Ge Si Ge Si Ge Si Ge Si H H Ge Si Ge Si Ge Si Ge Si Ge Si Ge Si Ge Si Ge Si Ge Si Ge Si Ge Si Ge Si H H Rb Cl Cl Cl Cl Rb Zn Zn Rb Cl Cl Cl Cl Rb Rb Cl Cl Cl Cl Rb Zn Zn Rb Cl Cl Cl Cl Rb Rb Cl Cl Cl Cl Rb Zn Zn Rb Cl Cl Cl Cl Rb", "substrate_atoms": 78, "positions_from_the_learned_potential_A": [[-1.95, 8.28, 8.11], [0.01, 6.93, 8.1], [-3.9, 5.53, 10.03], [-5.86, 4.15, 10.03], [-1.95, 8.3, 11.99], [-3.91, 6.91, 11.99], [-3.91, 5.53, 13.94], [-1.96, 9.68, 13.94], [-1.96, 8.3, 15.9], [-3.91, 6.91, 15.9], [-3.91, 11.06, 17.85], [-1.96, 9.68, 17.85], [-1.96, 8.3, 19.81], [-3.91, 6.91, 19.81], [-3.91, 5.53, 21.76], [-1.96, 9.68, 21.76], [-1.96, 8.3, 23.72], [-3.91, 6.91, 23.72], [-3.9, 5.53, 25.67], [-1.96, 9.68, 25.69], [-1.96, 8.28, 27.63], [-3.9, 6.87, 27.67], [-3.91, 5.73, 29.8], [-5.87, 4.34, 29.45], [-1.95, 9.17, 6.86], [0.01, 6.05, 6.89], [-5.86, 8.28, 8.11], [-3.9, 6.93, 8.1], [-7.81, 5.53, 10.03], [1.96, 4.15, 10.03], [-5.86, 8.3, 11.99], [0.0, 1.38, 11.99], [0.0, 0.0, 13.94], [1.96, 4.15, 13.94], [1.96, 2.77, 15.9], [0.0, 1.38, 15.9], [-0.0, 5.53, 17.85], [1.96, 4.15, 17.85], [-5.87, 8.3, 19.81], [-0.0, 1.38, 19.81], [0.0, 0.0, 21.76], [1.96, 4.15, 21.76], [-5.87, 8.3, 23.72], [-0.0, 1.38, 23.72], [-0.0, 0.01, 25.69], [1.95, 4.15, 25.68], [-5.86, 8.25, 27.62], [-0.02, 1.33, 27.71], [-0.0, 0.21, 29.88], [1.99, 4.54, 29.14], [1.96, 3.64, 6.86], [-3.9, 6.05, 6.89], [-1.95, 2.75, 8.11], [0.01, 1.4, 8.1], [0.01, 5.53, 10.03], [-1.95, 4.15, 10.03], [-1.95, 2.77, 11.99], [0.0, 6.91, 11.99], [-0.0, 5.53, 13.94], [-1.96, 4.15, 13.94], [-1.96, 2.77, 15.9], [-0.0, 6.91, 15.9], [-3.91, 5.53, 17.85], [-1.96, 4.15, 17.85], [-1.96, 2.77, 19.81], [0.0, 6.91, 19.81], [-0.0, 5.53, 21.76], [-1.96, 4.15, 21.76], [-1.96, 2.77, 23.72], [0.0, 6.91, 23.72], [-0.0, 5.55, 25.7], [-1.95, 4.14, 25.69], [-1.97, 2.73, 27.65], [-0.02, 6.85, 27.75], [0.03, 5.69, 29.91], [-1.94, 4.55, 29.18], [-1.95, 3.64, 6.86], [0.01, 0.52, 6.89], [-3.9, 10.49, 49.14], [0.74, 5.23, 48.9], [-1.31, 2.34, 48.93], [-1.35, 8.67, 48.51], [-5.43, 7.41, 48.29], [-2.5, 5.34, 48.15], [0.54, 3.19, 48.02], [-1.75, 8.96, 46.31], [1.49, 6.67, 45.82], [-3.56, 10.24, 45.87], [0.01, 3.56, 45.83], [-1.93, 6.95, 45.29], [-3.82, 4.26, 45.29], [-5.27, 7.3, 44.92], [-1.43, 4.58, 43.02], [1.9, 4.23, 42.76], [0.0, 1.56, 42.76], [-4.01, 6.41, 41.97], [0.29, 7.51, 41.91], [-2.54, 9.51, 41.84], [2.12, 6.21, 41.74], [-3.31, 5.91, 39.86], [1.35, 2.61, 39.76], [-1.48, 4.62, 39.69], [2.82, 5.72, 39.63], [-3.1, 7.89, 38.83], [-5.11, 5.03, 38.84], [0.24, 7.55, 38.58], [-3.81, 10.37, 36.7], [0.63, 5.24, 36.43], [-1.42, 2.39, 36.25], [-1.52, 8.18, 35.1], [-5.56, 7.54, 35.83], [-2.79, 5.46, 36.31], [0.44, 3.28, 35.34], [-5.56, 4.12, 33.4], [1.29, 7.02, 33.27], [-3.57, 10.78, 33.49], [0.08, 3.73, 33.16], [-1.91, 8.5, 31.25], [-3.52, 4.99, 33.25], [-5.03, 7.77, 32.5]], "relaxed_positions_A": [[-1.95, 8.28, 8.11], [0.01, 6.93, 8.1], [-3.9, 5.53, 10.03], [-5.86, 4.15, 10.03], [-1.95, 8.3, 11.99], [-3.91, 6.91, 11.99], [-3.91, 5.53, 13.94], [-1.96, 9.68, 13.94], [-1.96, 8.3, 15.9], [-3.91, 6.91, 15.9], [-3.91, 11.06, 17.85], [-1.96, 9.68, 17.85], [-1.96, 8.3, 19.81], [-3.91, 6.91, 19.81], [-3.91, 5.53, 21.76], [-1.96, 9.68, 21.76], [-1.96, 8.3, 23.72], [-3.91, 6.91, 23.72], [-3.91, 5.53, 25.67], [-1.96, 9.68, 25.68], [-1.97, 8.29, 27.63], [-3.88, 6.86, 27.66], [-3.92, 5.71, 29.8], [-5.87, 4.34, 29.41], [-1.95, 9.17, 6.86], [0.01, 6.05, 6.89], [-5.86, 8.28, 8.11], [-3.9, 6.93, 8.1], [-7.81, 5.53, 10.03], [1.96, 4.15, 10.03], [-5.86, 8.3, 11.99], [0.0, 1.38, 11.99], [0.0, 0.0, 13.94], [1.96, 4.15, 13.94], [1.96, 2.77, 15.9], [0.0, 1.38, 15.9], [0.0, 5.53, 17.85], [1.96, 4.15, 17.85], [-5.87, 8.3, 19.81], [0.0, 1.38, 19.81], [0.0, 0.0, 21.76], [1.96, 4.15, 21.76], [-5.87, 8.3, 23.72], [0.0, 1.38, 23.72], [0.0, 0.01, 25.69], [1.95, 4.15, 25.68], [-5.85, 8.22, 27.64], [-0.02, 1.34, 27.69], [-0.0, 0.2, 29.86], [1.99, 4.55, 29.09], [1.96, 3.64, 6.86], [-3.9, 6.05, 6.89], [-1.95, 2.75, 8.11], [0.01, 1.4, 8.1], [0.01, 5.53, 10.03], [-1.95, 4.15, 10.03], [-1.95, 2.77, 11.99], [0.0, 6.91, 11.99], [0.0, 5.53, 13.94], [-1.96, 4.15, 13.94], [-1.96, 2.77, 15.9], [0.0, 6.91, 15.9], [-3.91, 5.53, 17.85], [-1.96, 4.15, 17.85], [-1.96, 2.77, 19.81], [0.0, 6.91, 19.81], [0.0, 5.53, 21.76], [-1.96, 4.15, 21.76], [-1.96, 2.77, 23.72], [0.0, 6.91, 23.72], [0.0, 5.55, 25.7], [-1.95, 4.16, 25.67], [-1.96, 2.74, 27.64], [-0.01, 6.91, 27.68], [0.03, 5.72, 29.81], [-1.96, 4.57, 29.13], [-1.95, 3.64, 6.86], [0.01, 0.52, 6.89], [-3.93, 10.57, 49.08], [0.71, 5.31, 48.85], [-1.34, 2.42, 48.87], [-1.38, 8.76, 48.45], [-5.46, 7.49, 48.23], [-2.53, 5.42, 48.09], [0.51, 3.27, 47.96], [-1.78, 9.04, 46.25], [1.46, 6.75, 45.76], [-3.59, 10.33, 45.81], [-0.02, 3.64, 45.77], [-1.96, 7.04, 45.24], [-3.85, 4.34, 45.23], [-5.3, 7.38, 44.87], [-1.46, 4.66, 42.97], [1.87, 4.31, 42.71], [-0.03, 1.65, 42.7], [-4.04, 6.49, 41.91], [0.26, 7.59, 41.85], [-2.57, 9.59, 41.78], [2.09, 6.3, 41.68], [-3.34, 5.99, 39.8], [1.32, 2.69, 39.7], [-1.51, 4.7, 39.64], [2.79, 5.8, 39.57], [-3.13, 7.98, 38.78], [-5.14, 5.11, 38.78], [0.21, 7.63, 38.52], [-3.84, 10.4, 36.61], [0.62, 5.09, 36.68], [-1.48, 2.32, 36.12], [-1.49, 8.27, 35.12], [-5.57, 7.53, 35.79], [-2.77, 5.48, 36.23], [0.42, 3.28, 35.36], [-5.56, 4.14, 33.34], [1.34, 7.14, 33.03], [-3.57, 10.83, 33.46], [0.11, 3.9, 33.22], [-1.89, 8.5, 31.29], [-3.54, 5.06, 33.22], [-5.08, 7.85, 32.37]], "largest_force_eV_per_A": 0.044}, "notes_on_the_results": {"warnings": ["Alone, the slab of SiGe has states deep in its gap, as a face that isn't fully reconstructed does. Its bare levels, the dipole and the work may therefore be far from a real surface's, and so may the line-up where the crystals hardly bond.", "The joined cell has rearranged, moving an atom of Cl in Rb₂ZnCl₄ by 1.8 Å, and another search could end elsewhere.", "In the joined cell, through much of the slab of Rb₂ZnCl₄, some distances between neighbours have changed by about 0.4 Å beyond any strain, so it may no longer have the structure that is named."]}, "run_times": ["structure search with the learned potential PET-MAD and D3 (120 atoms): 328 s on 16 vCPUs (AMD EPYC).", "r²SCAN+rVV10 potentials and edges of a bulk crystal in our DFT code, 2 runs (2 to 28 atoms): 3 to 13 s each on 16 vCPUs (AMD EPYC).", "HSE06 band edges of a bulk crystal in our DFT code (2 atoms): 4 s on 16 vCPUs (AMD EPYC).", "HSE06 band edges of a bulk crystal in our DFT code (28 atoms): 16 s on 60 vCPUs (Intel Xeon).", "r²SCAN+rVV10 relaxation of a slab in our DFT code, 3 runs (42 to 120 atoms): 28 to 339 s each on 16 vCPUs (AMD EPYC).", "r²SCAN+rVV10 single point of a slab in our DFT code, 3 runs (42 to 120 atoms): 25 to 106 s each on 16 vCPUs (AMD EPYC, Intel Xeon)."]}